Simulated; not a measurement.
{"series": "Light impurities in Ru₂Al₃, at Al vacancies", "what_changes": "the guest", "about": "These values are gathered from the members' own records, and the series may have further members that aren't given here. A pair of members is compared in the methods that have both. The methods disagree on it if two put it in opposite orders, each by more than any stated margin, and it's otherwise too close to tell if one is within that margin. Signs are counted likewise. A percentage is null where the mean size is within the margin. Agreement between methods doesn't show that they're right.", "quantities": [{"quantity": "the static solution energy from the guest's element, with the removed atom going to its own pure element, in eV", "methods_and_checks": ["Calculated in VASP, in an ideal crystal, at r²SCAN's structures, which began from learned potentials' searches. The other methods are single points. We found no sound measurement for this sort of guest and host, so these values are unchecked."], "members": [{"member": "He", "note": "The guest's element is taken as He gas. Al has 2 kinds of site, and its lowest vacancy found is on the Wyckoff site 4e with or without the guest.", "r²SCAN": 4.99, "r²SCAN+rVV10": 5.03, "PBEsol": 4.71, "RPBE": 4.63}, {"member": "B", "note": "The guest's element is taken as α-rhombohedral B. Al has 2 kinds of site, and its lowest vacancy found is on the Wyckoff site 4e with or without the guest.", "r²SCAN": 1.37, "r²SCAN+rVV10": 1.37, "PBEsol": 1.14, "RPBE": 1.15}, {"member": "C", "note": "The guest's element is taken as diamond, which is not its standard state. Al has 2 kinds of site, and its lowest vacancy found is on the Wyckoff site 4e with or without the guest.", "r²SCAN": 2.76, "r²SCAN+rVV10": 2.79, "PBEsol": 2.5, "RPBE": 2.46}, {"member": "N", "note": "The guest's element is taken as N₂ gas. Al has 2 kinds of site, and its lowest vacancy found is on the Wyckoff site 4e with or without the guest.", "r²SCAN": 2.99, "r²SCAN+rVV10": 2.89, "PBEsol": 2.53, "RPBE": 3.1}, {"member": "O", "note": "The guest's element is taken as O₂ gas. Al has 2 kinds of site, and its lowest vacancy found is on the Wyckoff site 4e with or without the guest. That vacancy isn't a plain one: with the guest a host atom takes another element's site.", "r²SCAN": 0.91, "r²SCAN+rVV10": 0.86, "PBEsol": 0.7, "RPBE": 1.05}, {"member": "F", "note": "The guest's element is taken as F₂ gas. Al has 2 kinds of site, and its lowest vacancy found is on the Wyckoff site 4e with or without the guest.", "r²SCAN": 1.26, "r²SCAN+rVV10": 1.21, "PBEsol": 1.22, "RPBE": 1.35}, {"member": "P", "note": "The guest's element is taken as P₂ gas, which is not its standard state. Al has 2 kinds of site, and its lowest vacancy found is on the Wyckoff site 4e with or without the guest.", "r²SCAN": -1.05, "r²SCAN+rVV10": -1.27, "PBEsol": -1.58, "RPBE": -0.8}, {"member": "S", "note": "The guest's element is taken as S₂ gas, which is not its standard state. Al has 2 kinds of site, and its lowest vacancy found is on the Wyckoff site 4e with or without the guest.", "r²SCAN": 0.25, "r²SCAN+rVV10": 0.03, "PBEsol": -0.49, "RPBE": 0.35}, {"member": "Cl", "note": "The guest's element is taken as Cl₂ gas. Al has 2 kinds of site, and its lowest vacancy found is on the Wyckoff site 4e with or without the guest.", "r²SCAN": 2.95, "r²SCAN+rVV10": 2.75, "PBEsol": 2.3, "RPBE": 3.05}, {"member": "Ar", "note": "The guest's element is taken as Ar gas. Al has 2 kinds of site, and its lowest vacancy found is on the Wyckoff site 4e with or without the guest. Its own record lists a doubt.", "r²SCAN": 8.99, "r²SCAN+rVV10": 8.82, "PBEsol": 8.17, "RPBE": 8.75}, {"member": "Br", "note": "The guest's element is taken as Br₂ gas, which is not its standard state. Al has 2 kinds of site, and its lowest vacancy found is on the Wyckoff site 4e with or without the guest. Its own record lists a doubt.", "r²SCAN": 3.52, "r²SCAN+rVV10": 3.3, "PBEsol": 2.72, "RPBE": 3.51}, {"member": "I", "note": "The guest's element is taken as I₂ gas, which is not its standard state. In the lowest interstitial at least one of the host's atoms has left its own site, which may take a high barrier. The values assume that such an atom stays near, though it may go off altogether and leave the guest with a vacancy. By the quicker settings, the guest in the undisturbed crystal lies about 2.7 eV higher, and would have a higher solution energy, a stronger binding to vacancies and perhaps a lower barrier, by up to that much. Al has 2 kinds of site, and its lowest vacancy found is on the Wyckoff site 4e with or without the guest. Its own record lists a doubt.", "r²SCAN": 3.96, "r²SCAN+rVV10": 3.68, "PBEsol": 3.08, "RPBE": 3.92}], "agreement": {"margin": 0.03, "all methods": {"on_each_member's_sign": {"agree": 11, "disagree": 1}, "on_each_pair's_order": {"agree": 63, "disagree": 2, "too_close_to_tell": 1}}, "r²SCAN+rVV10 against r²SCAN": {"on_each_member's_sign": {"agree": 11, "disagree": 0, "too_close_to_tell": 1}, "on_each_pair's_order": {"agree": 65, "disagree": 1}, "mean_difference": -0.12, "mean_absolute_difference_as_percent_of_the_mean_size": 4.5, "mean_absolute_difference_in_changes_between_members_as_percent_of_their_mean_size": 4.5}, "PBEsol against r²SCAN": {"on_each_member's_sign": {"agree": 11, "disagree": 1}, "on_each_pair's_order": {"agree": 63, "disagree": 2, "too_close_to_tell": 1}, "mean_difference": -0.492, "mean_absolute_difference_as_percent_of_the_mean_size": 16.9, "mean_absolute_difference_in_changes_between_members_as_percent_of_their_mean_size": 11.7}, "RPBE against r²SCAN": {"on_each_member's_sign": {"agree": 12, "disagree": 0}, "on_each_pair's_order": {"agree": 65, "disagree": 1}, "mean_difference": -0.0317, "mean_absolute_difference_as_percent_of_the_mean_size": 5.6, "mean_absolute_difference_in_changes_between_members_as_percent_of_their_mean_size": 8.0}}}, {"quantity": "the static binding energy of an interstitial guest to the vacancy, positive where they attract, in eV", "methods_and_checks": ["Calculated in VASP, in an ideal crystal, at r²SCAN's structures, which began from learned potentials' searches. The other methods are single points. We found no sound measurement for this sort of guest and host, so these values are unchecked."], "members": [{"member": "He", "note": "Al has 2 kinds of site, and its lowest vacancy found is on the Wyckoff site 4e with or without the guest.", "r²SCAN": 2.6, "r²SCAN+rVV10": 2.63, "PBEsol": 2.5, "RPBE": 2.57}, {"member": "B", "note": "Al has 2 kinds of site, and its lowest vacancy found is on the Wyckoff site 4e with or without the guest.", "r²SCAN": 2.93, "r²SCAN+rVV10": 3.0, "PBEsol": 2.92, "RPBE": 2.66}, {"member": "C", "note": "Al has 2 kinds of site, and its lowest vacancy found is on the Wyckoff site 4e with or without the guest.", "r²SCAN": 2.29, "r²SCAN+rVV10": 2.33, "PBEsol": 2.26, "RPBE": 2.08}, {"member": "N", "note": "Al has 2 kinds of site, and its lowest vacancy found is on the Wyckoff site 4e with or without the guest.", "r²SCAN": 0.69, "r²SCAN+rVV10": 0.72, "PBEsol": 0.86, "RPBE": 0.7}, {"member": "O", "note": "Al has 2 kinds of site, and its lowest vacancy found is on the Wyckoff site 4e with or without the guest. That vacancy isn't a plain one: with the guest a host atom takes another element's site.", "r²SCAN": 1.2, "r²SCAN+rVV10": 1.23, "PBEsol": 1.22, "RPBE": 1.08}, {"member": "F", "note": "Al has 2 kinds of site, and its lowest vacancy found is on the Wyckoff site 4e with or without the guest.", "r²SCAN": 1.74, "r²SCAN+rVV10": 1.79, "PBEsol": 1.74, "RPBE": 1.65}, {"member": "P", "note": "Al has 2 kinds of site, and its lowest vacancy found is on the Wyckoff site 4e with or without the guest.", "r²SCAN": 5.99, "r²SCAN+rVV10": 6.14, "PBEsol": 5.89, "RPBE": 5.3}, {"member": "S", "note": "Al has 2 kinds of site, and its lowest vacancy found is on the Wyckoff site 4e with or without the guest.", "r²SCAN": 4.7, "r²SCAN+rVV10": 4.83, "PBEsol": 4.8, "RPBE": 4.29}, {"member": "Cl", "note": "Al has 2 kinds of site, and its lowest vacancy found is on the Wyckoff site 4e with or without the guest.", "r²SCAN": 4.56, "r²SCAN+rVV10": 4.69, "PBEsol": 4.7, "RPBE": 4.28}, {"member": "Ar", "note": "Al has 2 kinds of site, and its lowest vacancy found is on the Wyckoff site 4e with or without the guest. Its own record lists a doubt.", "r²SCAN": 5.42, "r²SCAN+rVV10": 5.54, "PBEsol": 5.47, "RPBE": 5.21}, {"member": "Br", "note": "Al has 2 kinds of site, and its lowest vacancy found is on the Wyckoff site 4e with or without the guest. Its own record lists a doubt.", "r²SCAN": 6.04, "r²SCAN+rVV10": 6.2, "PBEsol": 6.13, "RPBE": 5.58}, {"member": "I", "note": "In the lowest interstitial at least one of the host's atoms has left its own site, which may take a high barrier. The values assume that such an atom stays near, though it may go off altogether and leave the guest with a vacancy. By the quicker settings, the guest in the undisturbed crystal lies about 2.7 eV higher, and would have a higher solution energy, a stronger binding to vacancies and perhaps a lower barrier, by up to that much. Al has 2 kinds of site, and its lowest vacancy found is on the Wyckoff site 4e with or without the guest. Its own record lists a doubt.", "r²SCAN": 7.92, "r²SCAN+rVV10": 8.07, "PBEsol": 7.71, "RPBE": 7.18}], "agreement": {"margin": 0.03, "all methods": {"on_each_member's_sign": {"agree": 12, "disagree": 0}, "on_each_pair's_order": {"agree": 65, "disagree": 0, "too_close_to_tell": 1}}, "r²SCAN+rVV10 against r²SCAN": {"on_each_member's_sign": {"agree": 12, "disagree": 0}, "on_each_pair's_order": {"agree": 66, "disagree": 0}, "mean_difference": 0.0908, "mean_absolute_difference_as_percent_of_the_mean_size": 2.4, "mean_absolute_difference_in_changes_between_members_as_percent_of_their_mean_size": 2.3}, "PBEsol against r²SCAN": {"on_each_member's_sign": {"agree": 12, "disagree": 0}, "on_each_pair's_order": {"agree": 66, "disagree": 0}, "mean_difference": 0.01, "mean_absolute_difference_as_percent_of_the_mean_size": 2.2, "mean_absolute_difference_in_changes_between_members_as_percent_of_their_mean_size": 4.8}, "RPBE against r²SCAN": {"on_each_member's_sign": {"agree": 12, "disagree": 0}, "on_each_pair's_order": {"agree": 65, "disagree": 0, "too_close_to_tell": 1}, "mean_difference": -0.292, "mean_absolute_difference_as_percent_of_the_mean_size": 7.6, "mean_absolute_difference_in_changes_between_members_as_percent_of_their_mean_size": 10.5}}}]}